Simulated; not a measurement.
{"step": "CCHCO* → CHC* + CO*", "face": "Mo(110)", "method": "r²SCAN+rVV10 single points in two plane-wave PAW programs, our DFT code and VASP 6.6.1 (at 600 eV, mostly on its GW or hard potentials, with real-space projectors and from a rough start in RPBE), on a saddle and the minima on its two sides, as rev-vdW-DF2 made them from a learned potential's path. They share the slab of 64 atoms, the k-mesh and the smearing. Both values are without spin, so that they can be compared. rev-vdW-DF2 found no moment at the saddle, though r²SCAN may have a lower, magnetic state. The minima needn't be the lowest states of the reactants and products, and a star marks what is adsorbed. This tests the programs, and says nothing of the functional's own error.", "bonded": {"before": "C to 3 Mo (×2); C to 1 Mo; O to 2 Mo", "top": "C to 3 Mo (×3); O to 1 Mo", "after": "C to 3 Mo (×3); O to 1 Mo"}, "top_above_the_minimum_before_it_eV": {"our DFT code": 0.746, "VASP": 0.753, "difference": "0.007 eV, 0.9% of their mean size"}, "top_above_the_minimum_after_it_eV": {"our DFT code": 1.05, "VASP": 1.05, "difference": "0.000 eV, 0.0% of their mean size"}, "run_times": ["r²SCAN+rVV10 single point on a slab in our DFT code, with a search for lower electronic states, 3 runs (69 atoms): 155 to 221 s each on 16 vCPUs (AMD EPYC, Intel Xeon)."]}